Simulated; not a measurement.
{"series": "Local modes of Sc_Hf–H_i(-2) across hosts", "what_changes": "the host", "about": "These values are gathered from the members' own records, and the series may have further members that aren't given here. A pair of members is compared in the methods that have both. The methods disagree on it if two put it in opposite orders, each by more than any stated margin, and it's otherwise too close to tell if one is within that margin. Signs are counted likewise. A percentage is null where the mean size is within the margin. Agreement between methods doesn't show that they're right.", "quantities": [{"quantity": "the harmonic wavenumber of the highest local vibrational mode of the defect's light atoms and their neighbours, in cm⁻¹", "methods_and_checks": ["Plane-wave PAW DFT in VASP, by finite displacements, in cells of 64 to 224 sites. Each method relaxes the defect itself, on one fixed lattice. A mode counts as local only outside the host's phonon bands, so a defect with none may still vibrate faster than one whose mode lies in a gap between them. Another method's value is for the mode that is highest in r²SCAN, though it may not be that method's own highest. It's r²SCAN's value times their ratio, which may be from a smaller cell or fewer k-points. A small v is a vacancy. For modes of H, r²SCAN passed a check against 43 measured lines, mostly stretches, in Si, Ge, III–V and II–VI compounds and oxides. Taking the anharmonic fundamental where one is given, it was 3.3% off on average and 12% at worst, and its changes between defects in one host were 15% off, with the right sign in all 61 that were over 3%. Ten of those stretches have only a harmonic value, which was 5% too high on average. With the same anharmonic shifts, HSE06 was about 4% off (mostly too high), PBEsol 6% (mostly too low) and RPBE 3%."], "members": [{"member": "Hf₀.₅Zr₀.₅O₂ in hafnia's polar orthorhombic form, with Hf and Zr in alternate (001) planes", "note": "In r²SCAN it lies 97% above the host's phonon bands. The light atom with the largest share is H (98%), which is nearest to Zr at 1.96 Å and Hf at 1.99 Å.", "r²SCAN": 1545.0, "HSE06": 1542.0, "PBEsol": 1487.0, "RPBE": 1534.0}, {"member": "polar orthorhombic HfO₂", "note": "In r²SCAN it lies 99% above the host's phonon bands. The light atom with the largest share is H (98%), which is nearest to Hf at 1.95 Å and Hf at 1.97 Å.", "r²SCAN": 1567.0, "HSE06": 1558.0, "PBEsol": 1508.0, "RPBE": 1559.0}], "agreement": {"margin": 10.0, "all methods": {"on_each_member's_sign": {"agree": 2, "disagree": 0}, "on_each_pair's_order": {"agree": 1, "disagree": 0}}, "HSE06 against r²SCAN": {"on_each_member's_sign": {"agree": 2, "disagree": 0}, "on_each_pair's_order": {"agree": 1, "disagree": 0}, "mean_difference": -6.0, "mean_absolute_difference_as_percent_of_the_mean_size": 0.4, "mean_absolute_difference_in_changes_between_members_as_percent_of_their_mean_size": 27.3}, "PBEsol against r²SCAN": {"on_each_member's_sign": {"agree": 2, "disagree": 0}, "on_each_pair's_order": {"agree": 1, "disagree": 0}, "mean_difference": -58.5, "mean_absolute_difference_as_percent_of_the_mean_size": 3.8, "mean_absolute_difference_in_changes_between_members_as_percent_of_their_mean_size": 4.5}, "RPBE against r²SCAN": {"on_each_member's_sign": {"agree": 2, "disagree": 0}, "on_each_pair's_order": {"agree": 1, "disagree": 0}, "mean_difference": -9.5, "mean_absolute_difference_as_percent_of_the_mean_size": 0.6, "mean_absolute_difference_in_changes_between_members_as_percent_of_their_mean_size": 13.6}}}]}